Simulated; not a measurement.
{"formula": "EuReH9", "space_group": "Cmcm", "property": "magnetic ground state among collinear orders", "method": {"name": "r²SCAN", "program": "dft", "known_error": "On compounds whose moments are Eu's in our tests, it told rightly whether a magnet has a net moment or is an antiferromagnet in 40 of 65, gave a net moment to 25 of the 51 antiferromagnets, and gave moments to all 6 that have no magnetic order. Its competing phases and elements may have used any of our builds. Put on one zero, their energies agreed within 0.13 meV per atom in nine of ten, but about one magnetic run in fifty ended in another state."}, "notes": ["The moments are spins alone, and a site's is that within a sphere whose radius is about 0.4 of its atom's shortest bond.", "The values with spin–orbit coupling rest on a further run, with no atom moved and the spins started along c. All the others leave it out.", "r²SCAN can make the volume of a compound of divalent Eu 5% too small.", "r²SCAN puts europium's filled 4f states too high, so the real gap may be much wider than r²SCAN's.", "With spin–orbit coupling a gap in r²SCAN is usually too narrow, so it needn't be nearer the real one than the gap without."], "caution": "Some of these results are doubtful; see the notes after them.", "values": {"magnetic_order": "ferromagnetic", "kind_of_order_is_decided_in_this_method": false, "net_moment_μB_per_formula_unit": 7.0, "magnetisation_T": 0.85, "site_moments_μB": {"Eu": 6.76}, "with_spin_orbit": {"sizes_of_spin_moments_μB": {"Eu": 6.73}, "net_spin_moment_μB_per_formula_unit": 6.98}, "without_it_on_the_same_k_points": {"sizes_of_spin_moments_μB": {"Eu": 6.76}, "net_spin_moment_μB_per_formula_unit": 7.0}, "list_of_orders": [{"order": "parallel spins", "energy_meV_per_magnetic_atom": 0}, {"order": "spins opposed in none of the Eu–Eu pairs at 4.40 Å, none at 4.98 Å and all at 5.06 Å", "energy_meV_per_magnetic_atom": 0.6}, {"order": "spins opposed in none of the Eu–Eu pairs at 4.40 Å, all at 4.98 Å and half at 5.06 Å", "energy_meV_per_magnetic_atom": 0.6}, {"order": "spins opposed in half of the Eu–Eu pairs at 4.40 Å, none at 4.98 Å and none at 5.06 Å", "energy_meV_per_magnetic_atom": 0.6}, {"order": "spins opposed in all of the Eu–Eu pairs at 4.40 Å, none at 4.98 Å and none at 5.06 Å", "energy_meV_per_magnetic_atom": 1.2}]}, "structure": {"cell": {"a": 4.978, "b": 8.803, "c": 8.8}, "sites": [["Eu", "4a", 0, 0, 0], ["Re", "4c", 0, 0.3342, 0.25], ["H", "4c", 0, 0.1465, 0.25], ["H", "8f", 0, 0.4292, 0.0853], ["H", "8g", 0.2419, 0.4694, 0.25], ["H", "16h", 0.2411, 0.2637, 0.1336]], "relaxed_in": "r²SCAN", "starting_structure": "a guess, made by putting other elements into another crystal's structure, and relaxing or resizing it with learned potentials"}, "ground_state": {"method": "r²SCAN", "program": "dft", "energy_above_hull_meV_per_atom": 0}, "notes_on_the_results": {"notes": ["By their coarse meshes of k-points, the list's energies can be several meV off.", "The magnetic order is undecided, since the lowest states are too close to rank with confidence. One of them has opposed spins and no net moment, and the values are for another.", "This is the lowest state found from nine collinear starts. The list's distances and energies, per Eu, are from rougher runs with fewer k-points, on the structure relaxed from parallel spins. With the full k-points, and relaxed only where that promised a gain, the best other state lies 0.6 meV per Eu higher. The gap depends on the order: in r²SCAN and on the same k-points, another state, with opposed spins and no net moment, has a gap that is 0.15 eV wider. In the rougher runs, an opposed order at +2.5 meV per Eu has a gap in r²SCAN that is 0.21 eV wider than parallel spins'. The list leaves out further states, from +1.5 up."]}}